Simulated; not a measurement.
{"property": "nucleation of a metal on a surface: a small cluster, flat against heaped", "metal": "Bi", "atoms": 2, "substrate": "hydroxylated monoclinic HfO₂(-111), with 2.3 terminal OH and 2.3 bridging OH per nm²", "series": ["Bi clusters on hydroxylated monoclinic HfO₂(-111), with 2.3 terminal OH and 2.3 bridging OH per nm², by the number of atoms", "Clusters of 2 atoms on hydroxylated monoclinic HfO₂(-111), with 2.3 terminal OH and 2.3 bridging OH per nm², by the metal", "Clusters of 2 Bi atoms, by the substrate"], "slab": "The slab was cut from the bulk crystal, with 3 trilayers, of which the lowest is held. Water was split on it, at places that were sought with the learned potential PET-MAD and ranked in r²SCAN+rVV10. Its back has the same ending, which is held too. Its cell has 126 atoms. A terminal OH can lean over to bridge two Hf at almost no change of energy, so an adsorbate can move it. On the like face of ZrO₂ every OH is bridging.", "method": "Plane-wave PAW DFT, with a dipole correction, a 2×2 k-mesh and 0.03 eV of Gaussian smearing, from which the energies are extrapolated to none. r²SCAN+rVV10 (cutoff 570 eV) chose the structures. PBEsol (510 eV) and rev-vdW-DF2 (510 eV) relaxed those again wherever they give a value, with no wider search. All are on r²SCAN+rVV10's lattice. HSE06+D3(BJ) (510 eV) gives single points on r²SCAN+rVV10's structures. In the DFT code each final energy had a search for lower electronic states with collinear spins, which doesn't try every magnetic order. There is no spin–orbit, zero-point or thermal term, and no vibrations were calculated. The free atom is in each method's lowest state, which needn't be the real atom's.", "search": "The learned potentials PET-MAD-S v1.6.0 and PET-OMat-S v1.0.0 (with D3) and a third one relaxed 350 random, grown and altered starts, and any that split or came within 4.3 Å of its periodic image was dropped. r²SCAN+rVV10 at 450 eV on a 1×1 k-mesh shifted off Γ began to relax 18 of their low structures, and went on with 9, of which 3 had the full settings. A potential also chose some of the relaxations' steps, but every structure here ends on DFT's own forces (at most 0.06 eV/Å, or 0.08 in the other relaxed methods).", "definitions": "A cluster is heaped if an atom sits on top of others, or stands over 1.2 Å above one and clearly further from the slab, so an upright one counts. Any other is called flat, and can be tilted, puckered or even three-dimensional. Either may be a saddle. One under which a bond of the slab has parted counts apart, as reacted. Reactions, alloying and defects weren't searched for. But for their difference, the energies are of the lower of flat and heaped, and a positive binding is a gain.", "known_errors": "This method missed our own marks against measurements. In r²SCAN+rVV10, dimers' binding on metals had a median error of 47% (0.09 eV; always guessing the measured median gives 34%), too strong in 6 of 14, with the right sign in 10 of 11 changes over 0.1 eV. Lone atoms' binding, nearly all on metals, had a median error of 26% (0.53 eV; always guessing the measured median gives 15%), too strong in 21 of 26, with the right sign in 48 of 62 changes over 0.1 eV. Whether the flat cluster of six is the lower gave the observed wetting in 50 of 59 pairs, and wrongly said 'wets' in 9 and 'does not wet' in 0, while guessing that metals alone are wetted gets 50. No nitride, silica or passivated face was among these. A search of twice the effort from another seed, on 25 random pairs of this sort, ended over 0.1 eV lower for 8 of 129 structures and as much higher for 1 (by at most 1.2 eV, or 11% of that one's binding against free atoms). It found 6 forms that the first hadn't, and missed 3. With a denser mesh (and a metal one layer thicker) or a wider sheet, the binding per atom of 12 clusters of four against free atoms moved by at most 0.09 eV (2%). Heaped less flat moved by at most 0.11 eV (10% of its mean size), but for one case whose new search missed the lowest heap, by 2.0 eV.", "energies_eV": {"heaped less flat, for the whole cluster (positive if flat is lower)": {"r²SCAN+rVV10": 0.55, "PBEsol": 0.42, "rev-vdW-DF2": 0.39, "HSE06+D3(BJ)": 0.65}, "binding per atom, against lone adatoms": {"r²SCAN+rVV10": 1.01, "PBEsol": 1.19, "rev-vdW-DF2": 1.1, "HSE06+D3(BJ)": 1.01}, "binding of the last atom, against a lone adatom": {"r²SCAN+rVV10": 2.02, "PBEsol": 2.39, "rev-vdW-DF2": 2.19, "HSE06+D3(BJ)": 2.02}, "binding per atom, against free atoms": {"r²SCAN+rVV10": 1.69, "PBEsol": 1.92, "rev-vdW-DF2": 1.9, "HSE06+D3(BJ)": 1.91}}, "agreement_on_the_sign": {"heaped less flat, for the whole cluster (positive if flat is lower)": "all 4 methods agree", "binding per atom, against lone adatoms": "all 4 methods agree"}, "structures_in_r²SCAN+rVV10": {"surface_cell_ang": [[11.87, 0.0], [-4.94, 11.03]], "flat": {"shape": "a line", "raised_atoms": 0, "distances_between_neighbours_ang": [2.78], "each_atom's_nearest_in_the_slab_ang": ["O 2.37", "O 2.44"], "heights_over_the_clean_slab's_highest_atom_but_H_ang": [1.34, 1.19], "largest_move_of_a_slab_atom_but_H_ang": 0.3, "bader_charge_e": 0.16, "atoms'_Hirshfeld_moments_muB": [0.0, 0.0], "moment_of_the_cell_muB": 0.0, "highest_filled_and_lowest_empty_level_on_the_mesh_from_the_vacuum_eV": [-4.93, -2.83], "binding_within_the_cluster_lifted_off_and_frozen_eV": 2.19, "binding_of_that_frozen_cluster_to_the_slab_eV": 1.18, "distance_to_its_periodic_image_ang": 9.8, "atoms_from_its_middle_ang": ["Bi 1.10 0.85 0.08", "Bi -1.10 -0.85 -0.08"], "nearest_slab_atoms_ang": ["O 2.75 -0.31 -1.17", "O -1.40 -0.25 -2.42", "H 3.59 -0.34 -0.70", "Hf -0.24 -2.14 -2.87"]}, "heaped": {"shape": "a line", "raised_atoms": 1, "distances_between_neighbours_ang": [2.64], "each_atom's_nearest_in_the_slab_ang": ["H 4.06", "O 2.81, H 3.16"], "heights_over_the_clean_slab's_highest_atom_but_H_ang": [3.38, 1.34], "largest_move_of_a_slab_atom_but_H_ang": 0.11, "bader_charge_e": 0.06, "atoms'_Hirshfeld_moments_muB": [-0.4, 0.4], "moment_of_the_cell_muB": 0.0, "highest_filled_and_lowest_empty_level_on_the_mesh_from_the_vacuum_eV": [-5.18, -3.27], "binding_within_the_cluster_lifted_off_and_frozen_eV": 2.24, "binding_of_that_frozen_cluster_to_the_slab_eV": 0.58, "distance_to_its_periodic_image_ang": 10.7, "atoms_from_its_middle_ang": ["Bi 0.68 0.49 1.02", "Bi -0.68 -0.49 -1.02"], "nearest_slab_atoms_ang": ["O 1.07 -2.24 -2.34", "H 1.85 -2.23 -1.77", "O 0.29 0.10 -4.14", "Hf -1.74 -0.47 -4.25"]}}, "states_in_HSE06+D3(BJ)": {"flat": {"moment_of_the_cell_muB": 0.0, "highest_filled_and_lowest_empty_level_on_the_mesh_from_the_vacuum_eV": [-5.15, -2.57]}, "heaped": {"moment_of_the_cell_muB": 0.0, "highest_filled_and_lowest_empty_level_on_the_mesh_from_the_vacuum_eV": [-5.39, -3.09]}, "clean slab": {"band_edges_from_the_vacuum_on_a_2x2_mesh_through_Gamma_eV": [-7.74, -1.76]}, "D3's_part_of_heaped_less_flat_which_can_jump_with_coordination_eV": 0.32}, "lone_adatom": {"binding_against_the_free_atom_eV": {"r²SCAN+rVV10": 0.67, "PBEsol": 0.73, "rev-vdW-DF2": 0.81, "HSE06+D3(BJ)": 0.9}, "in_r²SCAN+rVV10": {"each_atom's_nearest_in_the_slab_ang": ["O 2.27"], "heights_over_the_clean_slab's_highest_atom_but_H_ang": [1.2], "largest_move_of_a_slab_atom_but_H_ang": 0.41, "bader_charge_e": 0.11, "atoms'_Hirshfeld_moments_muB": [0.9], "moment_of_the_cell_muB": 1.0, "highest_filled_and_lowest_empty_level_on_the_mesh_from_the_vacuum_eV": [-4.52, -3.11]}}, "free_atom's_unpaired_electrons": {"r²SCAN+rVV10": 3.0, "PBEsol": 3.0, "rev-vdW-DF2": 3.0, "HSE06+D3(BJ)": 3.0}, "clean_slab_in_r²SCAN+rVV10": {"band_edges_from_the_vacuum_on_a_2x2_mesh_through_Gamma_eV": [-7.01, -2.15]}, "run_times": ["relaxations with a learned potential, and not DFT, 6 runs (127 to 128 atoms): 1 to 24 s each on one shared H100.", "search for a cluster's structures on the learned potential PET-MAD-S v1.6.0, 2 runs (127 to 128 atoms): 649 to 1,073 s each on 8 vCPUs (AMD EPYC).", "search for a cluster's structures on the learned potential PET-OMat-S v1.0.0, 2 runs (127 to 128 atoms): 490 to 722 s each on 8 vCPUs (AMD EPYC).", "r²SCAN+rVV10 points of a first look at a cluster, in the DFT code, 10 runs (127 to 128 atoms): 15 to 25 s each on one H100.", "r²SCAN+rVV10 points of a first look at a cluster (first steps chosen on PET-MAD-S v1.6.0, corrected to them), in the DFT code, 9 runs (127 to 128 atoms): 23 to 47 s each on one H100.", "r²SCAN+rVV10 points of a first look at a cluster (first steps chosen on PET-OMat-S v1.0.0, corrected to them), in the DFT code, 10 runs (127 to 128 atoms): 20 to 34 s each on one H100.", "r²SCAN+rVV10 points that relax a cluster, in the DFT code, 4 runs (127 to 128 atoms): 14 to 17 s each on one H100.", "r²SCAN+rVV10 points that relax a cluster (first steps chosen on PET-OMat-S v1.0.0, corrected to them), in the DFT code, 6 runs (127 to 128 atoms): 16 to 69 s each on one H100.", "r²SCAN+rVV10 points that relax a cluster (first steps chosen on PET-MAD-S v1.6.0, corrected to them), in the DFT code, 4 runs (127 to 128 atoms): 21 to 39 s each on one H100.", "r²SCAN+rVV10 points that relax a cluster, with the search for lower states (first steps chosen on PET-OMat-S v1.0.0, corrected to them), in the DFT code, 2 runs (128 atoms): 49 to 55 s each on one H100.", "r²SCAN+rVV10 points that relax a cluster, with the search for lower states (first steps chosen on PET-MAD-S v1.6.0, corrected to them), in the DFT code, 2 runs (127 to 128 atoms): 75 to 84 s each on one H100.", "PBEsol points that relax a cluster, with the search for lower states (first steps chosen on PET-OMat-S v1.0.0, corrected to them), in the DFT code (128 atoms): 27 s on one H100.", "rev-vdW-DF2 points that relax a cluster, with the search for lower states (first steps chosen on PET-OMat-S v1.0.0, corrected to them), in the DFT code (128 atoms): 38 s on one H100.", "HSE06+D3(BJ) single point of a cluster on its slab, with the search for lower states, in the DFT code, 3 runs (127 to 128 atoms): 83 to 153 s each on one H100.", "r²SCAN+rVV10 single points of a cluster lifted off its slab, with the search for lower states, in the DFT code, 2 runs (2 atoms): 11 to 14 s each on one H100.", "PBEsol points that relax a cluster, with the search for lower states (first steps chosen on PET-MAD-S v1.6.0, corrected to them), in the DFT code (128 atoms): 73 s on one H100.", "rev-vdW-DF2 points that relax a cluster, with the search for lower states (first steps chosen on PET-MAD-S v1.6.0, corrected to them), in the DFT code (128 atoms): 54 s on one H100.", "r²SCAN+rVV10 relaxation of a clean slab (126 atoms): 1,119 s on 16 vCPUs (Intel Xeon).", "test of whether clusters break a slab's bonds, on the learned potential PET-MAD-S v1.6.0 (130 atoms): 374 s on 4 vCPUs (AMD EPYC).", "test of whether clusters break a slab's bonds, on the learned potential PET-OMat-S v1.0.0 (130 atoms): 272 s on 4 vCPUs (AMD EPYC).", "drawing of a cluster's random starts, 14 runs (127 to 132 atoms): 3 to 4 s each on 4 vCPUs (AMD EPYC).", "r²SCAN+rVV10 points that relax a cluster, with the search for lower states, in the DFT code (127 atoms): 39 s on one H100.", "PBEsol relaxation of a clean slab, 2 runs (126 atoms): 166 to 484 s each on 16 vCPUs (Intel Xeon).", "PBEsol points that relax a cluster, with the search for lower states, in the DFT code (127 atoms): 31 s on one H100.", "rev-vdW-DF2 relaxation of a clean slab, 2 runs (126 atoms): 266 to 363 s each on 16 vCPUs (Intel Xeon).", "rev-vdW-DF2 points that relax a cluster, with the search for lower states, in the DFT code (127 atoms): 26 s on one H100.", "r²SCAN+rVV10 single point of a clean slab, with the search for lower states, in the DFT code (126 atoms): 700 s on 16 vCPUs (Intel Xeon).", "r²SCAN+rVV10 states of a free atom in the DFT code (1 atoms): 66 s on 8 vCPUs (AMD EPYC).", "r²SCAN+rVV10 single point of a clean slab, for its band edges, in the DFT code (126 atoms): 10 s on one H200.", "PBEsol single point of a clean slab, with the search for lower states, in the DFT code (126 atoms): 386 s on 16 vCPUs (Intel Xeon).", "PBEsol states of a free atom in the DFT code (1 atoms): 16 s on 8 vCPUs (AMD EPYC).", "rev-vdW-DF2 single point of a clean slab, with the search for lower states, in the DFT code (126 atoms): 333 s on 16 vCPUs (Intel Xeon).", "rev-vdW-DF2 states of a free atom in the DFT code (1 atoms): 38 s on 8 vCPUs (AMD EPYC).", "HSE06+D3(BJ) single point of a clean slab, with the search for lower states, in the DFT code (126 atoms): 95 s on one H200.", "HSE06+D3(BJ) states of a free atom in the DFT code (1 atoms): 33 s on 8 vCPUs (AMD EPYC).", "HSE06+D3(BJ) single point of a clean slab, for its band edges, in the DFT code (126 atoms): 20 s on one H200."]}